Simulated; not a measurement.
{"subject": "Segregation of Zn to the Σ5 (310)[001] symmetric tilt boundary of Rh (fcc)", "series": ["Guests at the Σ5 (310)[001] symmetric tilt boundary of Rh (fcc), in which the guest changes", "Zn at the grain boundaries of Rh (fcc), in which the boundary changes", "Zn at the Σ5 (310)[001] symmetric tilt boundary of fcc metals, in which the host changes"], "method": "Plane-wave PAW r²SCAN, at a cutoff of 450 eV, with no spin–orbit coupling, zero-point energy or entropy. The periodic cell has 152 sites and one guest for every 0.91 nm² of the boundary, 9.7 Å from its images. Its size is fixed, and its second boundary, whose atoms are held, is 11.8 Å away. The learned potential PET-MAD proposed forms at the boundary from 21 starts. r²SCAN relaxed 6 of those forms, mostly the likeliest to be lowest. The perfect crystal, in a cell of 108 sites, was searched likewise. The starts had the guest both on sites and in holes, and an atom that it replaces goes to the perfect crystal. A guest beside a vacancy wasn't tried, and a large one may lie lower there. Relaxations ran to 0.015 eV/Å, looser than the program's default, on 4 k-points with a Gaussian smearing of 0.25 eV. Each energy is a single point on 28 k-points, at a smearing of 0.15 eV, with a search for lower electronic states, extrapolated to no smearing. In those the program solves a few k-points and interpolates to the rest, which isn't its default, and the search's trials take a coarser mesh. The other cells' meshes are about as dense. The other methods are such single points on r²SCAN's lowest structures, scaled to their own volume of Rh: PBEsol (360 eV, lengths × 0.9943) and RPBE (360 eV, lengths × 1.0142). Neighbours are an element's atoms up to 1.25 times as far as its nearest. A segregation energy is a form's energy less that of the guest's lowest form in the perfect crystal, so a negative one means that the boundary binds it. Whether the guest would dissolve or precipitate isn't tested.", "known_errors": "In our tests on 14 cases in metals, twice the area moved the lowest segregation energy by 0.04 eV on average (6% of the mean size, and at most 0.20 eV), and the change in the work of separation by 0.05 eV on average (5% of the mean size, and at most 0.39 eV). Harder searches on other potentials found a form over 0.05 eV lower, in the bulk or at the boundary, in none of 40 random cases, and on the faces in 1 of 40.", "lab_check": "This sort missed its lab check, of segregation energies in metals. Differences between guests' enthalpies in one metal were off by 0.43 eV, or 139% of their measured size. The median of three of our higher-energy boundaries stood for a polycrystal. Ours is the lowest site's energy at 0 K, while a measurement is made hot, and averages over many sites.", "clean_boundary": {"method": "r²SCAN", "crystal": "fcc", "sigma": 5, "disorientation_deg": 36.87, "energy_J_m2": 1.458, "excess_volume_A": 0.35, "work_of_separation_J_m2": 4.14, "roomiest_hole_radius_A": 2.08, "roomiest_hole_radius_in_the_bulk_A": 1.9, "repeat_in_coincidence_cells": 1, "found_by": "A search of 3,467 trials on interatomic potentials, ranked by the learned PET-MAD, varied the grains' slide, the boundary's number of atoms and its repeat, at the crystal's composition. r²SCAN relaxed the lowest candidates, and this is the lowest of those that ended soundly, or the simplest that ties with it."}, "in_the_perfect_crystal": [{"form": "in place of Rh", "r²SCAN": {"site_without_the_guest": {"neighbours": "12 Rh at a mean 2.69 Å", "Voronoi_volume_A3": 13.7}, "guest_to_neighbours_A": {"Rh": [2.69, 2.69, 2.69, 2.69, 2.69, 2.69, 2.69, 2.69, 2.69, 2.69, 2.69, 2.69]}, "guest_Voronoi_volume_A3": 13.7, "largest_move_of_the_host_A": 0.01, "guest_Bader_charge_e": 0.52}}], "at_the_boundary": [{"form": "in place of Rh, 1.8 Å from the plane", "such_places_per_nm2": 8.76, "r²SCAN": {"site_without_the_guest": {"neighbours": "10 Rh at a mean 2.64 Å", "Voronoi_volume_A3": 14.3}, "guest_to_neighbours_A": {"Rh": [2.45, 2.56, 2.59, 2.59, 2.6, 2.61, 2.68, 2.69, 2.76, 2.76]}, "guest_Voronoi_volume_A3": 14.1, "largest_move_of_the_host_A": 0.11, "guest_Bader_charge_e": 0.47, "segregation_energy_eV": -0.15}}, {"form": "in place of Rh, 0.6 Å from the plane", "such_places_per_nm2": 8.76, "r²SCAN": {"site_without_the_guest": {"neighbours": "9 Rh at a mean 2.63 Å", "Voronoi_volume_A3": 14.4}, "guest_to_neighbours_A": {"Rh": [2.45, 2.58, 2.58, 2.61, 2.62, 2.69, 2.69, 2.72, 2.73]}, "guest_Voronoi_volume_A3": 14.4, "largest_move_of_the_host_A": 0.04, "guest_Bader_charge_e": 0.4, "segregation_energy_eV": -0.12}}, {"form": "in place of Rh, 1.0 Å from the plane (the roomiest site)", "such_places_per_nm2": 8.76, "r²SCAN": {"site_without_the_guest": {"neighbours": "11 Rh at a mean 2.78 Å", "Voronoi_volume_A3": 16.0}, "guest_to_neighbours_A": {"Rh": [2.67, 2.67, 2.69, 2.69, 2.76, 2.78, 2.78, 2.78, 2.78, 2.81, 3.23]}, "guest_Voronoi_volume_A3": 16.1, "largest_move_of_the_host_A": 0.03, "guest_Bader_charge_e": 0.52, "segregation_energy_eV": -0.11}}, {"form": "in place of Rh, 2.9 Å from the plane", "such_places_per_nm2": 8.76, "r²SCAN": {"site_without_the_guest": {"neighbours": "12 Rh at a mean 2.69 Å", "Voronoi_volume_A3": 13.8}, "guest_to_neighbours_A": {"Rh": [2.62, 2.64, 2.67, 2.68, 2.68, 2.68, 2.68, 2.69, 2.69, 2.69, 2.77, 2.77]}, "guest_Voronoi_volume_A3": 13.7, "largest_move_of_the_host_A": 0.03, "guest_Bader_charge_e": 0.51, "segregation_energy_eV": -0.05}}, {"form": "in place of Rh, 2.3 Å from the plane", "such_places_per_nm2": 8.76, "r²SCAN": {"site_without_the_guest": {"neighbours": "11 Rh at a mean 2.67 Å", "Voronoi_volume_A3": 14.2}, "guest_to_neighbours_A": {"Rh": [2.58, 2.58, 2.68, 2.68, 2.68, 2.68, 2.68, 2.71, 2.72, 2.72, 2.77]}, "guest_Voronoi_volume_A3": 14.3, "largest_move_of_the_host_A": 0.03, "guest_Bader_charge_e": 0.52, "segregation_energy_eV": -0.03}}, {"form": "in place of Rh, 3.5 Å from the plane (the tightest site)", "such_places_per_nm2": 8.76, "r²SCAN": {"site_without_the_guest": {"neighbours": "12 Rh at a mean 2.68 Å", "Voronoi_volume_A3": 13.7}, "guest_to_neighbours_A": {"Rh": [2.61, 2.61, 2.68, 2.68, 2.68, 2.7, 2.7, 2.7, 2.72, 2.72, 2.73, 2.76]}, "guest_Voronoi_volume_A3": 13.8, "largest_move_of_the_host_A": 0.06, "guest_Bader_charge_e": 0.53, "segregation_energy_eV": 0.0}}], "lowest_form": {"segregation_energy_eV": {"r²SCAN": -0.15, "PBEsol": -0.2, "RPBE": -0.14}, "agreement": "The methods agree on the sign. In r²SCAN, PBEsol and RPBE the boundary binds the guest. They span 0.06 eV, or 30% of the largest."}, "cohesion": {"method": "The cell is parted at the weakest cut that was found for the clean boundary (others may be as weak) by 13 Å of vacuum, with a dipole correction, and relaxed. The change in the work of separation is the guest's energy on the faces less that in its lowest form at the boundary (Rice and Wang's measure), so a positive one strengthens it and a negative one embrittles it. This is ideal brittle parting, with no plasticity, and it matters only as far as the guest gathers there. r²SCAN relaxed 4 of the potential's forms on the faces.", "lab_check": "This sort passed its lab check, of the sign of a guest's effect on cohesion in metals. Most of those measurements are loose, and the size of the change is unchecked.", "with_the_guest_in_its_lowest_form_on_or_just_under_either_face": {"form": "in place of Rh, in the outermost plane of a face", "r²SCAN": {"site_without_the_guest": {"neighbours": "6 Rh at a mean 2.61 Å"}, "guest_to_neighbours_A": {"Rh": [2.57, 2.57, 2.6, 2.66, 2.67, 2.68]}, "largest_move_of_the_host_A": 0.03, "guest_Bader_charge_e": 0.36, "change_in_work_function_eV": -0.04, "segregation_energy_eV": -0.92}, "change_in_work_of_separation_eV_per_guest": {"r²SCAN": -0.77, "PBEsol": -0.88, "RPBE": -0.75}, "at_this_coverage": {"r²SCAN": {"J_m2": -0.14, "percent_of_the_clean_work": -3.3}}, "agreement": "The methods agree on the sign. In r²SCAN, PBEsol and RPBE it lowers the work of separation of the boundary. They span 0.13 eV, or 15% of the largest."}, "with_the_guest_left_where_that_cut_finds_it": {"form": "in place of Rh, 0.9 Å beneath the outermost plane of a face, though open to the vacuum", "r²SCAN": {"site_without_the_guest": {"neighbours": "9 Rh at a mean 2.67 Å"}, "guest_to_neighbours_A": {"Rh": [2.64, 2.67, 2.67, 2.7, 2.7, 2.73, 2.76, 2.76, 2.78]}, "largest_move_of_the_host_A": 0.08, "guest_Bader_charge_e": 0.41, "change_in_work_function_eV": -0.06, "segregation_energy_eV": -0.33}, "change_in_work_of_separation_eV_per_guest": {"r²SCAN": -0.18, "PBEsol": -0.19, "RPBE": -0.19}, "at_this_coverage": {"r²SCAN": {"J_m2": -0.03, "percent_of_the_clean_work": -0.8}}, "agreement": "The methods agree on the sign. In r²SCAN, PBEsol and RPBE it lowers the work of this parting, which isn't the easiest. They span 0.01 eV, or 5% of the largest."}}, "structure": {"about": "The lowest form at the boundary, relaxed in r²SCAN, in Å, from the guest outwards. The boundary is normal to z.", "cell": [[7.601, 6.009, 0.0], [-7.601, 6.009, 0.0], [0.0, 0.0, 23.541]], "atoms": "Zn 0.00 0.00 0.00; Rh 0.00 -0.60 2.37; Rh 0.00 2.24 1.24; Rh -1.92 -0.59 -1.64; Rh 1.92 -0.59 -1.63; Rh 0.00 1.23 -2.29; Rh 0.00 -2.40 -1.02; Rh -1.91 1.83 -0.44; Rh 1.92 1.83 -0.44; Rh -1.90 -1.80 0.88; Rh 1.90 -1.80 0.88; Rh 0.00 -1.19 -3.41; Rh 1.92 1.25 2.84; Rh -1.92 1.25 2.84; Rh 0.00 3.59 -1.00; Rh -3.79 0.01 0.07; Rh 3.80 0.01 0.07; Rh 0.00 -3.69 1.25; Rh -1.90 0.61 -4.04; Rh 1.90 0.61 -4.04; Rh -1.90 -2.98 -2.85; Rh 1.90 -2.98 -2.84; Rh -1.90 3.02 -2.84; Rh 1.90 3.02 -2.84; Rh -3.81 -0.65 2.43; Rh 3.81 -0.65 2.43; Rh -3.79 -2.39 -1.01; Rh -3.80 1.23 -2.27; Rh 3.79 -2.39 -1.01; Rh 3.80 1.23 -2.27; Rh -1.90 -4.19 -0.43; Rh 1.91 -4.19 -0.43; Rh -3.80 2.33 1.26; Rh 3.81 2.33 1.26; Rh 0.00 -2.95 3.59; Rh -1.89 -1.15 4.08; Rh 1.90 -1.15 4.08; Rh -1.88 4.22 0.87; Rh 1.89 4.22 0.87; Rh 0.00 3.05 3.59; Rh 0.00 0.64 4.69; Rh 0.00 2.43 -4.67; Rh -3.81 -1.20 -3.43; Rh 3.81 -1.20 -3.44; Rh 0.00 -4.78 -2.27; Rh 0.00 0.00 -5.82; Rh -1.90 -1.79 -5.24; Rh 1.91 -1.79 -5.24; Rh 0.00 -3.58 -4.67; Rh 0.00 5.37 2.42; Rh 0.00 4.82 -3.41; Rh -5.70 -0.58 -1.64; Rh 5.70 -0.58 -1.64; Rh 0.00 -6.01 0.07; Rh -3.80 -2.97 3.61; Rh 3.80 -2.97 3.61; Rh -3.80 0.63 4.70; Rh 3.81 0.63 4.69; Rh -1.89 2.45 5.32; Rh 1.90 2.45 5.32; Rh 0.00 -1.75 5.94; Rh -3.80 2.42 -4.67; Rh 5.70 1.25 2.83; Rh 3.81 2.42 -4.67; Rh -5.70 1.25 2.83; Rh -1.89 -3.56 5.31; Rh 1.90 -3.56 5.31; Rh -1.90 0.04 6.52; Rh 1.90 0.04 6.52; Rh -3.80 0.01 -5.82; Rh 3.80 0.01 -5.82; Rh -1.89 1.81 -6.45; Rh 1.90 1.81 -6.45; Rh -1.90 4.22 -5.24; Rh 1.91 4.22 -5.24; Rh -5.70 0.62 -4.05; Rh 5.71 0.62 -4.05; Rh -5.70 -1.16 4.11; Rh 5.71 -1.16 4.11; Rh 0.00 -5.37 4.69; Rh -3.79 -1.75 5.94; Rh 3.80 -1.76 5.94; Rh 0.00 4.25 5.95; Rh 0.00 1.83 7.10; Rh 0.01 -2.38 -7.08; Rh -1.89 -0.58 -7.66; Rh 1.91 -0.58 -7.66; Rh -1.90 -4.20 -6.45; Rh 1.90 -4.20 -6.45; Rh 0.01 3.63 -7.07; Rh 0.00 -4.18 7.10; Rh 0.01 1.22 -8.16; Rh -3.80 1.83 7.10; Rh 3.80 1.83 7.10; Rh -1.90 -2.37 7.72; Rh 1.90 -2.37 7.72; Rh 0.00 -6.00 -5.82; Rh 0.00 -0.56 8.34; Rh -3.79 -2.38 -7.08; Rh 3.81 -2.38 -7.08; Rh -5.70 0.04 6.52; Rh 5.71 0.04 6.52; Rh -1.90 3.64 7.72; Rh 1.91 3.64 7.72; Rh -3.80 1.22 -8.16; Rh 3.81 1.22 -8.16; Rh -3.80 -0.56 8.34; Rh 3.80 -0.56 8.34; Rh -1.90 1.23 8.92; Rh 1.90 1.23 8.92; Rh 0.01 -1.09 -9.35; Rh 0.01 -4.79 -8.16; Rh -5.70 -0.59 -7.66; Rh 5.71 -0.59 -7.66; Rh -1.90 -3.00 -8.94; Rh 1.91 -3.00 -8.94; Rh -1.89 3.01 -8.94; Rh 1.91 3.01 -8.94; Rh 0.00 -2.99 9.50; Rh 0.00 3.02 9.50; Rh 0.00 5.44 8.35; Rh -3.80 -1.09 -9.35; Rh 3.81 -1.09 -9.35; Rh -1.90 -1.18 10.13; Rh 1.90 -1.18 10.13; Rh 0.01 4.92 -9.35; Rh -3.80 -2.99 9.50; Rh 3.80 -2.99 9.50; Rh -5.70 1.23 8.92; Rh 5.70 1.23 8.92; Rh 0.01 1.91 -10.52; Rh 0.01 0.63 10.75; Rh -1.90 0.01 -10.92; Rh 1.91 0.01 -10.92; Rh 0.01 -4.10 -10.52; Rh -3.80 1.91 -10.52; Rh 3.81 1.91 -10.52; Rh -3.80 0.63 10.76; Rh 3.81 0.63 10.76; Rh -5.70 -1.18 10.13; Rh 5.70 -1.18 10.13; Rh -1.90 2.42 11.34; Rh 1.91 2.42 11.34; Rh 0.01 -1.78 -11.70; Rh 0.01 -5.38 10.75; Rh -1.90 -3.58 11.34; Rh 1.91 -3.58 11.34; Rh -5.70 0.01 -10.92; Rh 5.71 0.01 -10.92; Rh -3.80 -1.78 -11.70; Rh 3.81 -1.78 -11.70; Rh 0.01 4.23 -11.70"}, "run_times": ["relaxations with the learned potential PET-MAD, which propose the guest's sites, 3 runs (108 to 152 atoms): 60 to 290 s each on 16 vCPUs (AMD EPYC, Intel Xeon).", "r²SCAN relaxation, 11 runs (108 to 152 atoms): 100 to 1,674 s each on 8 vCPUs (AMD EPYC, Intel Xeon).", "r²SCAN single point, with a search for lower electronic states, in the DFT code, 2 runs (108 to 152 atoms): 33 to 50 s each on one H200.", "r²SCAN single point, with a search for lower electronic states, in the DFT code, 8 runs (108 to 152 atoms): 470 to 5,158 s each on 16 vCPUs (AMD EPYC, Intel Xeon).", "PBEsol stresses of the perfect crystal, for its lattice, in the DFT code (1 atoms): 6 s on 16 vCPUs (AMD EPYC).", "PBEsol single point, with a search for lower electronic states, in the DFT code, 2 runs (108 atoms): 144 to 248 s each on 8 vCPUs (AMD EPYC).", "RPBE stresses of the perfect crystal, for its lattice, in the DFT code (1 atoms): 5 s on 16 vCPUs (AMD EPYC).", "RPBE single point, with a search for lower electronic states, in the DFT code, 2 runs (108 atoms): 247 to 381 s each on 8 vCPUs (AMD EPYC).", "PBEsol single point, with a search for lower electronic states, in the DFT code, 3 runs (152 atoms): 23 to 49 s each on one H100.", "PBEsol single point, with a search for lower electronic states, in the DFT code (152 atoms): 404 s on 16 vCPUs (AMD EPYC).", "RPBE single point, with a search for lower electronic states, in the DFT code, 3 runs (152 atoms): 25 to 40 s each on one H100.", "RPBE single point, with a search for lower electronic states, in the DFT code (152 atoms): 365 s on 16 vCPUs (AMD EPYC).", "r²SCAN relaxation (152 atoms): 291 s on 16 vCPUs (AMD EPYC).", "r²SCAN relaxation, 5 runs (152 to 153 atoms): 18 to 22 s each on one H100.", "r²SCAN single point, with a search for lower electronic states, in the DFT code, 3 runs (152 to 153 atoms): 123 to 257 s each on one H100.", "PBEsol single point, with a search for lower electronic states, in the DFT code (152 atoms): 39 s on one H200.", "RPBE single point, with a search for lower electronic states, in the DFT code (152 atoms): 33 s on one H200."]}